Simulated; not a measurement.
{"material": "P3₁21 GeO₂(10-11) on P2₁/c La₂SiO₅(100)", "family": "junctions of semiconductors and insulators", "design": {"substrate": "La2SiO5", "film": "GeO2 P3_121", "fit": 1}, "method": "One abrupt interface between two stoichiometric slabs in vacuum, at 0 K, with the film strained to the substrate. Indices are on the axes of each space group's standard setting. Each crystal was relaxed beforehand in r²SCAN+rVV10 in VASP. The learned potential PET-MAD ranked its faces and endings, and with D3 chose the arrangement, and but for magnetic metals and some other magnets set the film's thinning and inner displacements and each slab's far face, which DFT holds as they are. r²SCAN+rVV10 in our DFT code (PAW, 480 eV, dipole correction) relaxed up to 6 Å on each side of the interface, and the same atoms of each slab alone, for up to three pairs of endings. The values are those of the pair with the highest work of separation less the cost of its two cuts, which is the potential's less what the bare slabs gain in DFT. That pair's bare film is then compared, by its shape, with a table, made once beforehand, of the substrates that this library's calculations relaxed for the same cut of its face. Here the most like of them lies clearly above the lowest in a cell that tiles this one, of those with no more paired anions. So the film is also started from that lowest slab, strained to fit, and relaxed and run in the same way as the search's. It ends 0.24 J/m² lower, so the work of separation, the film's bare levels and the dipole are that film's. The field that carries the film's band edges to the interface in the joined cell is still fitted with the search's own film. Band edges are those of the unstrained bulk crystals in HSE06, plus any spin–orbit shift, lined up by the atoms' potentials in each slab's middle, and followed to the interface along any field there. The spin–orbit shifts of La₂SiO₅ and GeO₂ are from r²SCAN in VASP.", "check_against_measurements": {"summary": "The valence offsets were compared with published measurements on 103 pairs, whatever face was measured, and the conduction offsets on 40, many of them derived from measured gaps. They were 0.91 and 0.93 eV off (root mean square). Half of the valence offsets were within 0.38 eV, but 19 missed by over 1 eV, and the worst by 3.9 eV. Sorted afterwards, those with a face that is said to be made neutral by a partly filled plane, or with a warning of a field, did no better than predicting no change, and those with a gap of over 6 eV were about 1.2 eV off. The work and the dipole are unchecked. About a fifth of the library was added after this comparison: most of its magnets, ordered alloys and semimetals, every crystal of over 24 atoms, and those with Pr, Nd or a noble gas.", "properties": {"valence offset": {"bar": "missed, with a mean error in a change of 0.92 eV, against a bar of 0.35 and 1.76 for predicting no change", "least_change_taken_as_resolved": "0.95 eV"}, "conduction offset": {"bar": "missed, with a mean error in a change of 0.70 eV, against a bar of 0.35 and 1.42 for predicting no change", "least_change_taken_as_resolved": "0.95 eV"}}}, "warnings": ["Only those faces of La₂SiO₅ that have small cells were tried, so it may have one of lower energy.", "Nothing tests how far the two crystals would react in time, or whether this interface could be grown. Other faces, endings or oxygen contents can give very different values."], "caution": "Some of these results are doubtful; see the notes after them.", "substrate": {"formula": "La2SiO5", "space_group": "P2_1/c", "lattice_lengths_A": [9.279, 7.502, 7.012], "face": "(100)", "cells_in_the_ending": 1, "outer_planes_before_relaxing": "La₂O₂, O₂ at 0.4 Å, Si₂O₂ at 1.0 Å, O₄ at 2.6 Å", "on_the_relaxed_bare_face": "each element's outermost atom lies at a depth of 0.0 Å for O, 0.1 Å for La and 0.6 Å for Si", "hse06_gap_eV": 6.24, "r2scan_rvv10_gap_without_spin_orbit_coupling_eV": 5.07, "spin_orbit_coupling_included": true, "bare_ionisation_energy_eV": 6.05, "bare_electron_affinity_eV": -0.2}, "film": {"formula": "GeO2", "space_group": "P3_121", "lattice_lengths_A": [4.927, 4.927, 5.651], "face": "(10-11)", "cells_in_the_ending": 1, "outer_planes_before_relaxing": "O, GeO at 0.9 Å, GeO₂ at 1.3 Å, GeO at 1.8 Å", "on_the_relaxed_bare_face": "each element's outermost atom lies at a depth of 0.0 Å for O and 1.1 Å for Ge", "note": "The lattice lengths are the unstrained crystal's, and the bare levels the strained film's.", "hse06_gap_eV": 5.43, "r2scan_rvv10_gap_without_spin_orbit_coupling_eV": 4.14, "spin_orbit_coupling_included": true, "bare_ionisation_energy_eV": 9.5, "bare_electron_affinity_eV": 4.07}, "fit": "3 cells of GeO₂(10-11) on 2 of La₂SiO₅(100), with [1-10-1] along [01-1], in 105.2 Å² and 354 atoms; the film is strained by +1.5% and −1.0% in the plane and +0.2% along its normal", "values": {"valence_offset_eV": -1.81, "conduction_offset_eV": -2.62, "work_of_separation_J_per_m2": 1.16, "shortest_distance_across_A": 1.75, "interface_dipole_eV": 1.67, "alignment": "staggered (type II), with the lower conduction edge in GeO₂ and the higher valence edge in La₂SiO₅"}, "standard_errors": {}, "definitions": {"valence_offset_eV": "The film's valence edge less the substrate's.", "conduction_offset_eV": "The film's conduction edge less the substrate's.", "work_of_separation_J_per_m2": "The energy to part the interface into two relaxed slabs, with the film still strained.", "shortest_distance_across_A": "The shortest distance between an atom of the substrate and one of the film.", "interface_dipole_eV": "How far joining raises the film's levels against the substrate's, from where a common vacuum level puts them."}, "search": ["the learned potential PET-MAD, with D3's dispersion, relaxed 32 placings, and has a work of separation of 1.43 J/m² for this one, against its own bare slabs", "La₂SiO₅ ends, before relaxing and in one cell of its face, in La₂O₂, O₂ at 0.4 Å, Si₂O₂ at 1.0 Å, O₄ at 2.6 Å", "GeO₂ ends, before relaxing and in one cell of its face, in O, GeO at 0.9 Å, GeO₂ at 1.3 Å, GeO at 1.8 Å", "GeO₂ is chiral, and the search may have laid it in either hand"], "other_endings": [], "bonding": "shortest distance across 1.75 Å (Ge–O, the film's atom first); contacts within 1.17 times their covalent radii and 0.7 Å of both atoms' shortest: Ge–O 2.9 per nm² at 1.75–1.78 Å, O–La 8.6 per nm² at 2.33–3.03 Å", "structure": {"cell_A": [[7.012, 7.502, 0.0], [-7.012, 7.502, 0.0], [0.0, 0.0, 60.48]], "symbols": "O O La La O O Si Si O O O O O O La La La La O O O O O O Si Si O O La La O O O O La La O O Si Si O O O O O O La La La La O O O O O O Si Si O O La La O O O O La La O O Si Si O O O O O O La La La La O O O O O O Si Si O O La La O O O O La La O O Si Si O O O O O O La La La La O O O O O O Si Si O O La La O O O O La La O O Si Si O O O O O O La La La La O O O O O O Si Si O O La La O O O O La La O O Si Si O O O O O O La La La La O O O O O O Si Si O O La La O O O O Ge O Ge O Ge O O O O Ge O Ge O Ge O O O O Ge O Ge O Ge O O O O Ge O Ge O Ge O O O O Ge O Ge O Ge O O O O Ge O Ge O Ge O O O O Ge O Ge O Ge O O O O Ge O Ge O Ge O O O O Ge O Ge O Ge O O O O Ge O Ge O Ge O O O O Ge O Ge O Ge O O O O Ge O Ge O Ge O O O O Ge O Ge O Ge O O O O Ge O Ge O Ge O O O O Ge O Ge O Ge O O O O Ge O Ge O Ge O O O O Ge O Ge O Ge O O O O Ge O Ge O Ge O O", "substrate_atoms": 192, "positions_from_the_learned_potential_A": [[-3.82, 9.56, 7.63], [-0.32, 9.19, 7.64], [3.08, 4.42, 7.61], [-0.43, 14.33, 7.6], [-1.63, 11.69, 7.59], [1.88, 7.06, 7.58], [-4.02, 8.07, 8.22], [-0.51, 10.67, 8.22], [0.81, 4.18, 8.25], [4.32, 7.07, 8.25], [-4.26, 8.32, 9.86], [-0.76, 10.43, 9.86], [3.13, 4.63, 9.86], [-0.37, 14.11, 9.86], [0.79, 4.69, 10.74], [4.3, 6.56, 10.74], [-2.99, 10.24, 10.99], [0.52, 1.01, 10.98], [1.76, 2.82, 11.87], [-1.75, 8.43, 11.87], [2.02, 6.49, 11.94], [-1.49, 12.26, 11.94], [-2.89, 10.72, 13.45], [-6.4, 8.03, 13.45], [1.83, 6.92, 13.5], [-1.68, 11.84, 13.5], [-0.41, 10.97, 14.08], [-3.92, 7.78, 14.08], [1.92, 2.6, 14.3], [-1.58, 8.66, 14.3], [1.59, 5.65, 14.46], [5.09, 5.61, 14.46], [0.29, 1.86, 16.09], [-3.22, 9.4, 16.09], [-0.05, 12.41, 16.25], [3.46, 6.35, 16.25], [2.29, 4.03, 16.46], [5.79, 7.22, 16.46], [0.05, 0.58, 17.04], [-3.46, 10.67, 17.04], [-2.25, 11.78, 17.09], [1.26, 6.97, 17.09], [-0.15, 8.5, 18.62], [-3.66, 10.26, 18.62], [0.12, 4.7, 18.67], [3.62, 6.55, 18.67], [-2.15, 12.19, 19.57], [1.36, 6.57, 19.57], [1.06, 2.82, 19.77], [-2.44, 8.44, 19.77], [-1.2, 10.3, 20.66], [-4.71, 8.45, 20.66], [6.07, 6.51, 20.72], [2.57, 4.74, 20.72], [1.16, 3.22, 22.24], [-2.35, 8.03, 22.24], [5.88, 6.92, 22.29], [2.37, 4.34, 22.29], [-3.38, 10.97, 22.87], [0.13, 0.28, 22.87], [-1.04, 10.1, 23.09], [-4.55, 8.66, 23.09], [-1.37, 13.15, 23.25], [2.13, 5.61, 23.25], [-2.68, 9.36, 24.88], [0.83, 1.89, 24.88], [4.0, 4.91, 25.04], [0.5, 6.35, 25.04], [-0.67, 11.53, 25.26], [2.83, 7.22, 25.26], [-2.91, 8.09, 25.84], [0.59, 3.17, 25.84], [1.8, 4.28, 25.89], [5.31, 6.97, 25.89], [-3.08, 8.55, 27.38], [0.34, 2.83, 27.41], [4.17, 4.76, 27.46], [0.65, 6.58, 27.43], [1.91, 4.76, 28.4], [5.44, 6.52, 28.46], [-1.91, 10.32, 28.51], [-5.4, 8.49, 28.45], [-4.22, 10.33, 29.35], [-0.63, 8.51, 29.47], [3.1, 6.44, 29.82], [-0.27, 11.96, 29.43], [-2.03, 10.94, 30.94], [-5.05, 7.98, 31.07], [3.08, 7.2, 31.27], [-0.76, 11.97, 30.98], [0.55, 3.18, 31.55], [-2.49, 6.99, 30.96], [-4.11, 10.25, 31.83], [-0.72, 8.18, 31.75], [3.28, 6.12, 32.54], [-0.98, 13.51, 31.33], [3.19, 9.56, 7.63], [-0.32, 1.68, 7.64], [-3.93, 4.42, 7.61], [-0.43, 6.83, 7.6], [-1.63, 4.18, 7.59], [-5.14, 7.06, 7.58], [3.0, 8.07, 8.22], [-0.51, 3.17, 8.22], [0.81, 11.68, 8.25], [-2.7, 7.07, 8.25], [2.75, 8.32, 9.86], [-0.76, 2.93, 9.86], [-3.88, 4.63, 9.86], [-0.37, 6.61, 9.86], [0.79, 12.2, 10.74], [-2.71, 6.56, 10.74], [4.02, 10.24, 10.99], [0.52, 8.51, 10.98], [1.76, 10.32, 11.87], [5.26, 8.43, 11.87], [-4.99, 6.49, 11.94], [-1.49, 4.76, 11.94], [-2.89, 3.22, 13.45], [0.61, 8.03, 13.45], [-5.18, 6.92, 13.5], [-1.68, 4.34, 13.5], [-0.41, 3.47, 14.08], [3.09, 7.78, 14.08], [1.92, 10.1, 14.3], [5.43, 8.66, 14.3], [1.59, 13.15, 14.46], [-1.92, 5.61, 14.46], [0.29, 9.36, 16.09], [3.79, 9.4, 16.09], [-0.05, 4.91, 16.25], [-3.55, 6.35, 16.25], [2.29, 11.53, 16.46], [-1.22, 7.22, 16.46], [0.05, 8.09, 17.04], [3.55, 10.67, 17.04], [-2.25, 4.28, 17.09], [-5.75, 6.97, 17.09], [-0.15, 0.99, 18.62], [3.36, 10.26, 18.62], [0.12, 12.2, 18.67], [-3.39, 6.55, 18.67], [-2.15, 4.69, 19.57], [-5.66, 6.57, 19.57], [1.06, 10.32, 19.77], [4.57, 8.44, 19.77], [-1.2, 2.8, 20.66], [2.3, 8.45, 20.66], [-0.94, 6.51, 20.72], [2.57, 12.25, 20.72], [1.16, 10.72, 22.24], [4.66, 8.03, 22.24], [-1.13, 6.92, 22.29], [2.37, 11.84, 22.29], [3.64, 10.97, 22.87], [0.13, 7.78, 22.87], [-1.04, 2.6, 23.09], [2.47, 8.66, 23.09], [-1.37, 5.65, 23.25], [-4.88, 5.61, 23.25], [4.34, 9.36, 24.88], [0.83, 9.4, 24.88], [-3.01, 4.91, 25.04], [0.5, 13.85, 25.04], [-0.67, 4.03, 25.26], [-4.18, 7.22, 25.26], [4.1, 8.09, 25.84], [0.59, 10.67, 25.84], [1.8, 11.78, 25.89], [-1.7, 6.97, 25.89], [3.89, 8.45, 27.42], [0.4, 10.19, 27.37], [-2.77, 4.67, 27.43], [0.56, 14.02, 27.41], [1.88, 12.19, 28.35], [-1.64, 6.55, 28.44], [-1.95, 2.77, 28.54], [1.6, 8.41, 28.64], [2.78, 10.27, 29.38], [-0.59, 0.96, 29.38], [-4.07, 6.65, 29.07], [-0.08, 5.16, 29.81], [-1.89, 3.63, 30.79], [1.66, 8.03, 31.28], [-4.07, 6.7, 30.74], [-0.49, 4.35, 31.17], [0.23, 11.07, 32.03], [4.2, 8.37, 31.29], [2.98, 10.57, 31.75], [-0.51, 0.92, 31.71], [-4.61, 5.25, 31.14], [-0.56, 5.52, 32.37], [4.41, 8.81, 52.9], [-0.55, 14.29, 52.21], [2.44, 11.25, 50.81], [1.19, 2.11, 51.62], [5.11, 7.86, 51.75], [-4.82, 7.08, 51.06], [0.67, 13.72, 51.16], [-2.94, 4.2, 50.76], [5.8, 8.63, 50.26], [0.19, 13.66, 49.46], [-4.91, 9.07, 48.86], [5.18, 8.4, 48.67], [3.67, 9.29, 48.39], [0.68, 2.58, 48.22], [4.89, 6.83, 47.97], [3.45, 10.9, 47.79], [-0.53, 1.49, 47.65], [1.15, 13.54, 46.86], [2.89, 11.01, 46.15], [4.66, 9.02, 45.36], [0.7, 13.36, 45.18], [6.21, 6.71, 44.89], [3.32, 10.0, 44.79], [0.46, 1.71, 44.66], [5.96, 8.36, 44.4], [-5.0, 6.49, 44.23], [3.7, 11.04, 43.45], [5.44, 8.51, 42.74], [0.19, 14.02, 41.94], [3.24, 10.86, 41.77], [-5.27, 9.21, 41.48], [5.87, 7.5, 41.38], [3.0, 9.21, 41.25], [1.5, 13.36, 40.99], [-2.45, 3.99, 40.82], [-0.77, 1.04, 40.03], [0.97, 13.51, 39.32], [2.64, 11.4, 38.75], [5.65, 8.34, 38.42], [4.14, 9.2, 38.35], [1.35, 2.43, 38.01], [5.41, 6.72, 37.83], [-3.06, 3.33, 37.78], [-0.01, 1.44, 37.43], [-4.77, 5.82, 36.76], [3.38, 10.97, 36.12], [4.96, 8.86, 35.84], [-5.49, 5.94, 35.21], [-0.04, 14.08, 35.64], [3.97, 9.95, 34.85], [0.5, 1.68, 34.4], [6.34, 8.11, 35.13], [2.56, 9.11, 34.08], [-2.32, 3.07, 33.44], [-2.6, 6.31, 52.9], [-0.55, 4.29, 52.21], [-4.57, 8.75, 50.81], [1.19, 7.12, 51.62], [-1.9, 5.35, 51.75], [2.2, 4.58, 51.06], [0.67, 3.72, 51.16], [-2.94, 9.2, 50.76], [-1.21, 6.13, 50.26], [0.19, 3.66, 49.46], [2.1, 6.57, 48.86], [-1.83, 5.9, 48.67], [-3.34, 6.79, 48.39], [0.68, 7.58, 48.22], [-2.12, 4.33, 47.97], [-3.56, 8.4, 47.79], [-0.53, 6.49, 47.65], [1.15, 3.54, 46.86], [-4.12, 8.51, 46.15], [-2.35, 6.52, 45.36], [0.7, 3.36, 45.18], [-0.8, 4.21, 44.89], [-3.69, 7.5, 44.79], [0.46, 6.71, 44.66], [-1.05, 5.86, 44.4], [2.02, 3.99, 44.23], [-3.31, 8.54, 43.45], [-1.58, 6.01, 42.74], [0.19, 4.02, 41.94], [-3.77, 8.36, 41.77], [1.74, 6.71, 41.48], [-1.14, 5.0, 41.38], [-4.01, 6.71, 41.25], [1.5, 3.36, 40.99], [-2.45, 8.99, 40.82], [-0.77, 6.04, 40.03], [0.97, 3.51, 39.32], [-4.33, 8.95, 38.55], [-1.29, 5.85, 38.39], [-2.75, 6.75, 38.16], [1.27, 7.52, 37.92], [-1.55, 4.19, 37.92], [-2.97, 8.38, 37.63], [-0.06, 6.53, 37.36], [1.8, 3.32, 36.59], [-3.41, 8.55, 35.94], [-2.0, 6.38, 34.75], [1.2, 3.26, 34.96], [-0.2, 4.32, 35.06], [-3.11, 7.71, 34.44], [0.66, 7.04, 34.14], [-0.53, 5.72, 34.13], [-4.63, 6.9, 34.05], [-2.67, 8.73, 33.13], [-2.6, 11.31, 52.9], [-0.55, 9.29, 52.21], [2.44, 6.25, 50.81], [1.19, 12.12, 51.62], [-1.9, 10.36, 51.75], [2.2, 9.58, 51.06], [0.67, 8.72, 51.16], [4.08, 6.7, 50.76], [-1.21, 11.13, 50.26], [0.19, 8.66, 49.46], [2.1, 11.57, 48.86], [-1.83, 10.9, 48.67], [3.67, 4.29, 48.39], [0.68, 12.58, 48.22], [-2.12, 9.33, 47.97], [3.45, 5.9, 47.79], [-0.53, 11.49, 47.65], [1.15, 8.54, 46.86], [2.89, 6.01, 46.15], [-2.35, 11.52, 45.36], [0.7, 8.36, 45.18], [-0.8, 9.21, 44.89], [3.32, 5.0, 44.79], [0.46, 11.71, 44.66], [-1.05, 10.86, 44.4], [2.02, 8.99, 44.23], [3.7, 6.04, 43.45], [-1.58, 11.01, 42.74], [0.19, 9.02, 41.94], [3.24, 5.86, 41.77], [1.74, 11.71, 41.48], [-1.14, 10.0, 41.38], [3.0, 4.21, 41.25], [1.5, 8.36, 40.99], [4.56, 6.49, 40.82], [-0.77, 11.04, 40.03], [0.97, 8.51, 39.32], [2.62, 6.44, 38.15], [-1.25, 10.93, 38.35], [-2.72, 11.72, 37.78], [1.44, 12.44, 38.06], [-1.48, 9.26, 37.87], [4.0, 5.86, 37.26], [0.08, 11.56, 37.39], [1.51, 8.63, 36.58], [3.67, 6.09, 35.52], [-1.74, 11.96, 33.89], [1.12, 8.54, 34.91], [-0.21, 9.55, 34.29], [4.38, 5.99, 33.9], [1.27, 11.91, 34.41], [-0.18, 11.22, 33.76], [2.39, 3.7, 33.85], [5.46, 7.4, 33.71]], "relaxed_positions_A": [[-3.82, 9.56, 7.63], [-0.32, 9.19, 7.64], [3.08, 4.42, 7.61], [-0.43, 14.33, 7.6], [-1.63, 11.69, 7.59], [1.88, 7.06, 7.58], [-4.02, 8.07, 8.22], [-0.51, 10.67, 8.22], [0.81, 4.18, 8.25], [4.32, 7.07, 8.25], [-4.26, 8.32, 9.86], [-0.76, 10.43, 9.86], [3.13, 4.63, 9.86], [-0.37, 14.11, 9.86], [0.79, 4.69, 10.74], [4.3, 6.56, 10.74], [-2.99, 10.24, 10.99], [0.52, 1.01, 10.98], [1.76, 2.82, 11.87], [-1.75, 8.43, 11.87], [2.02, 6.49, 11.94], [-1.49, 12.26, 11.94], [-2.89, 10.72, 13.45], [-6.4, 8.03, 13.45], [1.83, 6.92, 13.5], [-1.68, 11.84, 13.5], [-0.41, 10.97, 14.08], [-3.92, 7.78, 14.08], [1.92, 2.6, 14.3], [-1.58, 8.66, 14.3], [1.59, 5.65, 14.46], [5.09, 5.61, 14.46], [0.29, 1.86, 16.09], [-3.22, 9.4, 16.09], [-0.05, 12.41, 16.25], [3.46, 6.35, 16.25], [2.29, 4.03, 16.46], [5.79, 7.22, 16.46], [0.05, 0.58, 17.04], [-3.46, 10.67, 17.04], [-2.25, 11.78, 17.09], [1.26, 6.97, 17.09], [-0.15, 8.5, 18.62], [-3.66, 10.26, 18.62], [0.12, 4.7, 18.67], [3.62, 6.55, 18.67], [-2.15, 12.19, 19.57], [1.36, 6.57, 19.57], [1.06, 2.82, 19.77], [-2.44, 8.44, 19.77], [-1.2, 10.3, 20.66], [-4.71, 8.45, 20.66], [6.07, 6.51, 20.72], [2.57, 4.74, 20.72], [1.16, 3.22, 22.24], [-2.35, 8.03, 22.24], [5.88, 6.92, 22.29], [2.37, 4.34, 22.29], [-3.38, 10.97, 22.87], [0.13, 0.28, 22.87], [-1.04, 10.1, 23.09], [-4.55, 8.66, 23.09], [-1.37, 13.15, 23.25], [2.13, 5.61, 23.25], [-2.68, 9.36, 24.88], [0.83, 1.89, 24.88], [4.0, 4.91, 25.04], [0.5, 6.35, 25.04], [-0.67, 11.53, 25.26], [2.83, 7.22, 25.26], [-2.91, 8.09, 25.84], [0.59, 3.17, 25.84], [1.8, 4.28, 25.89], [5.31, 6.97, 25.89], [-3.08, 8.54, 27.39], [0.35, 2.83, 27.42], [4.17, 4.75, 27.5], [0.65, 6.59, 27.47], [1.9, 4.75, 28.38], [5.43, 6.53, 28.42], [-1.9, 10.33, 28.51], [-5.39, 8.48, 28.44], [-4.21, 10.33, 29.38], [-0.62, 8.51, 29.49], [3.09, 6.43, 29.84], [-0.28, 11.99, 29.47], [-1.99, 10.88, 30.99], [-5.05, 7.98, 31.11], [3.08, 7.19, 31.29], [-0.76, 11.96, 31.03], [0.57, 3.19, 31.61], [-2.49, 6.99, 31.0], [-4.1, 10.22, 31.82], [-0.7, 8.19, 31.74], [3.26, 6.12, 32.57], [-0.98, 13.46, 31.48], [3.19, 9.56, 7.63], [-0.32, 1.68, 7.64], [-3.93, 4.42, 7.61], [-0.43, 6.83, 7.6], [-1.63, 4.18, 7.59], [-5.14, 7.06, 7.58], [3.0, 8.07, 8.22], [-0.51, 3.17, 8.22], [0.81, 11.68, 8.25], [-2.7, 7.07, 8.25], [2.75, 8.32, 9.86], [-0.76, 2.93, 9.86], [-3.88, 4.63, 9.86], [-0.37, 6.61, 9.86], [0.79, 12.2, 10.74], [-2.71, 6.56, 10.74], [4.02, 10.24, 10.99], [0.52, 8.51, 10.98], [1.76, 10.32, 11.87], [5.26, 8.43, 11.87], [-4.99, 6.49, 11.94], [-1.49, 4.76, 11.94], [-2.89, 3.22, 13.45], [0.61, 8.03, 13.45], [-5.18, 6.92, 13.5], [-1.68, 4.34, 13.5], [-0.41, 3.47, 14.08], [3.09, 7.78, 14.08], [1.92, 10.1, 14.3], [5.43, 8.66, 14.3], [1.59, 13.15, 14.46], [-1.92, 5.61, 14.46], [0.29, 9.36, 16.09], [3.79, 9.4, 16.09], [-0.05, 4.91, 16.25], [-3.55, 6.35, 16.25], [2.29, 11.53, 16.46], [-1.22, 7.22, 16.46], [0.05, 8.09, 17.04], [3.55, 10.67, 17.04], [-2.25, 4.28, 17.09], [-5.75, 6.97, 17.09], [-0.15, 0.99, 18.62], [3.36, 10.26, 18.62], [0.12, 12.2, 18.67], [-3.39, 6.55, 18.67], [-2.15, 4.69, 19.57], [-5.66, 6.57, 19.57], [1.06, 10.32, 19.77], [4.57, 8.44, 19.77], [-1.2, 2.8, 20.66], [2.3, 8.45, 20.66], [-0.94, 6.51, 20.72], [2.57, 12.25, 20.72], [1.16, 10.72, 22.24], [4.66, 8.03, 22.24], [-1.13, 6.92, 22.29], [2.37, 11.84, 22.29], [3.64, 10.97, 22.87], [0.13, 7.78, 22.87], [-1.04, 2.6, 23.09], [2.47, 8.66, 23.09], [-1.37, 5.65, 23.25], [-4.88, 5.61, 23.25], [4.34, 9.36, 24.88], [0.83, 9.4, 24.88], [-3.01, 4.91, 25.04], [0.5, 13.85, 25.04], [-0.67, 4.03, 25.26], [-4.18, 7.22, 25.26], [4.1, 8.09, 25.84], [0.59, 10.67, 25.84], [1.8, 11.78, 25.89], [-1.7, 6.97, 25.89], [3.89, 8.45, 27.43], [0.4, 10.2, 27.39], [-2.77, 4.66, 27.48], [0.56, 14.03, 27.45], [1.89, 12.19, 28.35], [-1.64, 6.56, 28.42], [-1.93, 2.78, 28.55], [1.6, 8.41, 28.63], [2.79, 10.28, 29.41], [-0.58, 0.95, 29.4], [-4.07, 6.65, 29.1], [-0.11, 5.12, 29.82], [-1.87, 3.56, 30.85], [1.66, 8.04, 31.32], [-4.06, 6.69, 30.76], [-0.49, 4.34, 31.2], [0.25, 11.05, 32.08], [4.2, 8.35, 31.32], [2.99, 10.54, 31.75], [-0.51, 0.91, 31.7], [-4.61, 5.24, 31.19], [-0.56, 5.51, 32.39], [4.41, 8.8, 52.92], [-0.55, 14.28, 52.23], [2.44, 11.24, 50.84], [1.19, 2.1, 51.65], [5.11, 7.84, 51.78], [-4.82, 7.07, 51.08], [0.67, 13.71, 51.19], [-2.94, 4.19, 50.78], [5.8, 8.61, 50.28], [0.19, 13.65, 49.48], [-4.91, 9.05, 48.88], [5.18, 8.39, 48.7], [3.67, 9.27, 48.41], [0.68, 2.57, 48.25], [4.89, 6.81, 47.99], [3.45, 10.88, 47.81], [-0.53, 1.48, 47.67], [1.15, 13.53, 46.88], [2.89, 11.0, 46.18], [4.66, 9.01, 45.38], [0.7, 13.35, 45.2], [6.21, 6.69, 44.92], [3.32, 9.99, 44.82], [0.46, 1.7, 44.69], [5.96, 8.35, 44.43], [-5.0, 6.48, 44.26], [3.7, 11.03, 43.47], [5.44, 8.49, 42.76], [0.19, 14.01, 41.97], [3.24, 10.85, 41.79], [-5.27, 9.19, 41.5], [5.87, 7.49, 41.41], [3.0, 9.2, 41.27], [1.5, 13.35, 41.01], [-2.45, 3.98, 40.84], [-0.77, 1.02, 40.06], [0.97, 13.5, 39.35], [2.64, 11.41, 38.79], [5.65, 8.33, 38.43], [4.14, 9.2, 38.42], [1.36, 2.43, 38.02], [5.41, 6.71, 37.88], [-3.07, 3.31, 37.81], [0.01, 1.43, 37.48], [-4.77, 5.83, 36.8], [3.36, 10.96, 36.17], [4.97, 8.88, 35.9], [-5.49, 5.96, 35.23], [-0.03, 14.12, 35.7], [3.97, 9.95, 34.88], [0.51, 1.69, 34.43], [6.33, 8.12, 35.13], [2.57, 9.1, 34.12], [-2.32, 3.11, 33.5], [-2.6, 6.3, 52.92], [-0.55, 4.28, 52.23], [-4.57, 8.74, 50.84], [1.19, 7.1, 51.65], [-1.9, 5.34, 51.78], [2.2, 4.57, 51.08], [0.67, 3.71, 51.19], [-2.94, 9.19, 50.78], [-1.21, 6.11, 50.28], [0.19, 3.65, 49.48], [2.1, 6.55, 48.88], [-1.83, 5.89, 48.7], [-3.34, 6.77, 48.41], [0.68, 7.57, 48.25], [-2.12, 4.31, 47.99], [-3.56, 8.38, 47.81], [-0.53, 6.48, 47.67], [1.15, 3.53, 46.88], [-4.12, 8.49, 46.18], [-2.35, 6.51, 45.38], [0.7, 3.34, 45.2], [-0.8, 4.19, 44.92], [-3.69, 7.49, 44.82], [0.46, 6.7, 44.69], [-1.05, 5.85, 44.43], [2.02, 3.98, 44.26], [-3.31, 8.53, 43.47], [-1.57, 5.99, 42.76], [0.19, 4.01, 41.97], [-3.77, 8.34, 41.79], [1.74, 6.69, 41.5], [-1.14, 4.99, 41.41], [-4.01, 6.7, 41.27], [1.5, 3.35, 41.01], [-2.45, 8.98, 40.84], [-0.77, 6.03, 40.06], [0.97, 3.49, 39.35], [-4.33, 8.95, 38.59], [-1.29, 5.83, 38.41], [-2.76, 6.74, 38.22], [1.28, 7.51, 37.94], [-1.55, 4.17, 37.96], [-2.98, 8.37, 37.65], [-0.05, 6.52, 37.4], [1.81, 3.33, 36.62], [-3.42, 8.53, 35.97], [-1.99, 6.38, 34.8], [1.22, 3.27, 34.97], [-0.18, 4.34, 35.1], [-3.09, 7.71, 34.46], [0.67, 7.02, 34.17], [-0.53, 5.71, 34.14], [-4.62, 6.91, 34.08], [-2.66, 8.75, 33.18], [-2.6, 11.3, 52.92], [-0.55, 9.28, 52.23], [2.44, 6.24, 50.84], [1.19, 12.1, 51.65], [-1.9, 10.34, 51.78], [2.2, 9.57, 51.08], [0.67, 8.71, 51.19], [4.08, 6.69, 50.78], [-1.21, 11.11, 50.28], [0.19, 8.65, 49.48], [2.1, 11.56, 48.88], [-1.83, 10.89, 48.7], [3.67, 4.27, 48.41], [0.68, 12.57, 48.25], [-2.12, 9.31, 47.99], [3.45, 5.88, 47.81], [-0.53, 11.48, 47.67], [1.15, 8.53, 46.88], [2.89, 5.99, 46.18], [-2.35, 11.51, 45.38], [0.7, 8.34, 45.2], [-0.8, 9.19, 44.92], [3.32, 4.99, 44.82], [0.46, 11.7, 44.69], [-1.05, 10.85, 44.43], [2.02, 8.98, 44.26], [3.7, 6.03, 43.47], [-1.57, 11.0, 42.76], [0.19, 9.01, 41.97], [3.24, 5.84, 41.79], [1.74, 11.69, 41.5], [-1.14, 9.99, 41.41], [3.0, 4.2, 41.27], [1.5, 8.35, 41.01], [4.56, 6.48, 40.84], [-0.77, 11.03, 40.06], [0.97, 8.49, 39.35], [2.63, 6.43, 38.18], [-1.26, 10.92, 38.36], [-2.72, 11.73, 37.83], [1.44, 12.44, 38.07], [-1.49, 9.25, 37.92], [4.0, 5.86, 37.26], [0.08, 11.55, 37.42], [1.5, 8.63, 36.61], [3.68, 6.11, 35.54], [-1.73, 11.95, 34.0], [1.13, 8.53, 34.92], [-0.21, 9.55, 34.36], [4.39, 5.98, 33.91], [1.27, 11.91, 34.47], [-0.18, 11.22, 33.79], [2.43, 3.71, 33.88], [5.44, 7.41, 33.74]], "largest_force_eV_per_A": 0.04}, "notes_on_the_results": {"warnings": ["Alone, the slab of GeO₂ has states deep in its gap, as a face that isn't fully reconstructed does. Its bare levels, the dipole and the work may therefore be far from a real surface's, and so may the line-up where the crystals hardly bond.", "The joined cell has rearranged, moving an atom of O in GeO₂ by 1.8 Å, and another search could end elsewhere.", "The crystals have begun to react or mix, and the values include that. These atoms have lost at least half of their shortest bonds to their own crystal, and are bonded to the other: 1 O of GeO₂ (from Ge to La).", "Alone, the slab of GeO₂ has rearranged, moving an atom of O by 2.1 Å. Its bare levels are that slab's, and the work is measured against it.", "The joined cell is the search's own, and wasn't started again from the lower bare film, so it may not be the lowest. A lower one would have a higher work, and could have another line-up and dipole.", "The comparison with measurements had each search's own bare slabs and joined cell, so it doesn't test a work that is found this way."]}, "run_times": ["structure search with the learned potential PET-MAD and D3 (354 atoms): 1,449 s on 16 vCPUs (AMD EPYC).", "r²SCAN+rVV10 potentials and edges of a bulk crystal in our DFT code, 2 runs (9 to 32 atoms): 4 to 19 s each on 16 vCPUs (AMD EPYC, Intel Xeon).", "HSE06 band edges of a bulk crystal in our DFT code (32 atoms): 12 s on 60 vCPUs (AMD EPYC).", "HSE06 band edges of a bulk crystal in our DFT code (9 atoms): 9 s on 16 vCPUs (AMD EPYC).", "r²SCAN+rVV10 relaxation of a slab in our DFT code, 3 runs (162 to 354 atoms): 513 to 3,467 s each on 16 vCPUs (AMD EPYC, Intel Xeon).", "r²SCAN+rVV10 single point of a slab in our DFT code, 3 runs (162 to 354 atoms): 99 to 408 s each on 16 vCPUs (AMD EPYC).", "r²SCAN+rVV10 relaxation of the film that starts from the table's slab in our DFT code (162 atoms): 246 s on 16 vCPUs (Intel Xeon).", "r²SCAN+rVV10 single point of the film that starts from the table's slab in our DFT code (162 atoms): 111 s on 16 vCPUs (Intel Xeon).", "HSE06 band edges of La₂SiO₅, at listed points and over the zone, in our DFT code (32 atoms): 32 s on 16 vCPUs (AMD EPYC).", "HSE06 band edges of GeO₂, at listed points and over the zone, in our DFT code (9 atoms): 12 s on 16 vCPUs (Intel Xeon)."]}